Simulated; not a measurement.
{"material": "P6₃mc BeO(11-20) on P3₁21 Te(10-10)", "family": "junctions of semiconductors and insulators", "design": {"substrate": "Te", "film": "BeO", "fit": 1}, "method": "One abrupt interface between two stoichiometric slabs in vacuum, at 0 K, with the film strained to the substrate. Indices are on the axes of each space group's standard setting. Each crystal was relaxed beforehand in r²SCAN+rVV10 in VASP. The learned potential PET-MAD ranked its faces and endings, and with D3 chose the arrangement, and but for magnetic metals and some other magnets set the film's thinning and inner displacements and each slab's far face, which DFT holds as they are. r²SCAN+rVV10 in our DFT code (PAW, 480 eV, dipole correction) relaxed up to 6 Å on each side of the interface, and the same atoms of each slab alone, for up to three pairs of endings. The values are those of the pair with the highest work of separation less the cost of its two cuts, which is the potential's less what the bare slabs gain in DFT. Band edges are those of the unstrained bulk crystals in HSE06, plus any spin–orbit shift from r²SCAN in VASP, lined up by the atoms' potentials in each slab's middle, and followed to the interface along any field there.", "check_against_measurements": {"summary": "The valence offsets were compared with published measurements on 103 pairs, whatever face was measured, and the conduction offsets on 40, many of them derived from measured gaps. They were 0.91 and 0.93 eV off (root mean square). Half of the valence offsets were within 0.38 eV, but 19 missed by over 1 eV, and the worst by 3.9 eV. Sorted afterwards, those with a face that is said to be made neutral by a partly filled plane, or with a warning of a field, did no better than predicting no change, and those with a gap of over 6 eV were about 1.2 eV off. The work and the dipole are unchecked. About a fifth of the library was added after this comparison: most of its magnets, ordered alloys and semimetals, every crystal of over 24 atoms, and those with Pr, Nd or a noble gas.", "properties": {"valence offset": {"bar": "missed, with a mean error in a change of 0.92 eV, against a bar of 0.35 and 1.76 for predicting no change", "least_change_taken_as_resolved": "0.95 eV"}, "conduction offset": {"bar": "missed, with a mean error in a change of 0.70 eV, against a bar of 0.35 and 1.42 for predicting no change", "least_change_taken_as_resolved": "0.95 eV"}}}, "warnings": ["Nothing tests how far the two crystals would react in time, or whether this interface could be grown. Other faces, endings or oxygen contents can give very different values."], "substrate": {"formula": "Te", "space_group": "P3_121", "lattice_lengths_A": [4.467, 4.467, 5.95], "face": "(10-10)", "cells_in_the_ending": 1, "outer_planes_before_relaxing": "Te, Te at 1.0 Å, Te at 2.1 Å", "hse06_gap_eV": 0.41, "r2scan_rvv10_gap_without_spin_orbit_coupling_eV": 0.34, "spin_orbit_coupling_included": true, "bare_ionisation_energy_eV": 4.71, "bare_electron_affinity_eV": 4.29}, "film": {"formula": "BeO", "space_group": "P6_3mc", "lattice_lengths_A": [2.689, 2.689, 4.366], "face": "(11-20)", "cells_in_the_ending": 1, "outer_planes_before_relaxing": "Be₂O₂, Be₂O₂ at 1.3 Å, Be₂O₂ at 2.7 Å", "on_the_relaxed_bare_face": "each element's outermost atom lies at a depth of 0.0 Å for O and 0.2 Å for Be", "note": "The lattice lengths are the unstrained crystal's, and the bare levels the strained film's.", "hse06_gap_eV": 9.59, "r2scan_rvv10_gap_without_spin_orbit_coupling_eV": 8.51, "spin_orbit_coupling_included": false, "bare_ionisation_energy_eV": 8.54, "bare_electron_affinity_eV": -1.06}, "fit": "4 cells of BeO(11-20) on 3 of Te(10-10), with [1-100] along [1-210], in 79.7 Å² and 246 atoms; the film is strained by +2.2% and −4.1% in the plane and +1.1% along its normal", "values": {"valence_offset_eV": -3.75, "conduction_offset_eV": 5.43, "work_of_separation_J_per_m2": 0.27, "shortest_distance_across_A": 3.15, "interface_dipole_eV": 0.08, "alignment": "straddling (type I), with the lower conduction edge in Te and the higher valence edge in Te"}, "standard_errors": {}, "definitions": {"valence_offset_eV": "The film's valence edge less the substrate's.", "conduction_offset_eV": "The film's conduction edge less the substrate's.", "work_of_separation_J_per_m2": "The energy to part the interface into two relaxed slabs, with the film still strained.", "shortest_distance_across_A": "The shortest distance between an atom of the substrate and one of the film.", "interface_dipole_eV": "How far joining raises the film's levels against the substrate's, from where a common vacuum level puts them."}, "search": ["the learned potential PET-MAD, with D3's dispersion, relaxed 32 placings, and has a work of separation of 0.32 J/m² for this one", "Te ends, before relaxing and in one cell of its face, in Te, Te at 1.0 Å, Te at 2.1 Å", "BeO ends, before relaxing and in one cell of its face, in Be₂O₂, Be₂O₂ at 1.3 Å, Be₂O₂ at 2.7 Å"], "other_endings": [], "bonding": "shortest distance across 3.15 Å (O–Te, the film's atom first); contacts within 1.17 times their covalent radii and 0.7 Å of both atoms' shortest: none", "structure": {"cell_A": [[4.467, 0.0, 0.0], [0.0, 17.851, 0.0], [0.0, 0.0, 53.76]], "symbols": "Te Te Te Te Te Te Te Te Te Te Te Te Te Te Te Te Te Te Te Te Te Te Te Te Te Te Te Te Te Te Te Te Te Te Te Te Te Te Te Te Te Te Te Te Te Te Te Te Te Te Te Te Te Te Be Be O O Be Be O O Be Be O O Be Be O O Be Be O O Be Be O O Be Be O O Be Be O O Be Be O O Be Be O O Be Be O O Be Be O O Be Be O O Be Be O O Be Be O O Be Be O O Be Be O O Be Be O O Be Be O O Be Be O O Be Be O O Be Be O O Be Be O O Be Be O O Be Be O O Be Be O O Be Be O O Be Be O O Be Be O O Be Be O O Be Be O O Be Be O O Be Be O O Be Be O O Be Be O O Be Be O O Be Be O O Be Be O O Be Be O O Be Be O O Be Be O O Be Be O O Be Be O O Be Be O O Be Be O O Be Be O O Be Be O O Be Be O O", "substrate_atoms": 54, "positions_from_the_learned_potential_A": [[2.75, 17.74, 7.38], [1.07, 1.9, 8.3], [2.82, 3.88, 9.41], [0.57, 17.84, 11.3], [3.28, 1.98, 12.32], [0.59, 3.97, 13.34], [2.83, 0.0, 15.16], [1.05, 1.98, 16.19], [2.83, 3.97, 17.21], [0.59, 0.0, 19.03], [3.28, 1.98, 20.05], [0.59, 3.97, 21.08], [2.83, 0.0, 22.9], [1.05, 1.98, 23.92], [2.82, 3.97, 24.94], [0.46, 0.05, 26.82], [3.13, 2.01, 27.86], [0.37, 3.97, 28.88], [2.75, 5.84, 7.38], [1.07, 7.85, 8.3], [2.82, 9.83, 9.41], [0.57, 5.94, 11.3], [3.28, 7.93, 12.32], [0.59, 9.92, 13.34], [2.83, 5.95, 15.16], [1.05, 7.93, 16.19], [2.83, 9.92, 17.21], [0.59, 5.95, 19.03], [3.28, 7.93, 20.05], [0.59, 9.92, 21.08], [2.83, 5.95, 22.9], [1.05, 7.93, 23.92], [2.79, 9.93, 24.94], [0.55, 5.96, 26.91], [3.29, 8.0, 27.92], [0.61, 10.0, 28.73], [2.75, 11.79, 7.38], [1.07, 13.8, 8.3], [2.82, 15.78, 9.41], [0.57, 11.89, 11.3], [3.28, 13.88, 12.32], [0.59, 15.87, 13.34], [2.83, 11.9, 15.16], [1.05, 13.88, 16.19], [2.83, 15.87, 17.21], [0.59, 11.9, 19.03], [3.28, 13.88, 20.05], [0.59, 15.87, 21.08], [2.83, 11.9, 22.9], [1.05, 13.88, 23.92], [2.8, 15.88, 24.95], [0.47, 12.01, 26.8], [3.18, 13.98, 27.93], [0.29, 16.06, 28.9], [1.09, 4.7, 46.2], [4.37, 6.93, 46.19], [1.24, 6.21, 46.38], [4.22, 8.44, 46.37], [3.46, 4.57, 45.08], [1.99, 6.8, 45.08], [3.49, 6.25, 45.05], [1.96, 8.48, 45.05], [1.24, 4.58, 43.67], [4.22, 6.81, 43.67], [1.26, 6.25, 43.69], [4.19, 8.48, 43.69], [3.48, 4.57, 42.34], [1.98, 6.81, 42.34], [3.49, 6.25, 42.34], [1.96, 8.48, 42.34], [1.24, 4.57, 40.98], [4.21, 6.81, 40.98], [1.26, 6.25, 40.98], [4.19, 8.48, 40.98], [3.48, 4.57, 39.62], [1.98, 6.81, 39.62], [3.49, 6.25, 39.62], [1.96, 8.48, 39.62], [1.24, 4.57, 38.26], [4.21, 6.81, 38.26], [1.26, 6.25, 38.26], [4.19, 8.48, 38.26], [3.48, 4.57, 36.9], [1.98, 6.81, 36.9], [3.49, 6.25, 36.9], [1.96, 8.48, 36.9], [1.24, 4.58, 35.55], [4.21, 6.8, 35.56], [1.26, 6.24, 35.55], [4.19, 8.47, 35.55], [3.47, 4.58, 34.22], [1.98, 6.81, 34.22], [3.5, 6.24, 34.2], [1.95, 8.47, 34.2], [1.23, 4.57, 32.81], [4.22, 6.8, 32.81], [1.26, 6.24, 32.84], [4.18, 8.47, 32.84], [3.34, 4.7, 31.67], [2.14, 6.93, 31.71], [3.47, 6.21, 31.51], [1.97, 8.44, 31.51], [1.09, 0.24, 46.2], [4.37, 2.47, 46.19], [1.24, 1.75, 46.38], [4.22, 3.98, 46.37], [3.46, 0.11, 45.08], [1.99, 2.34, 45.08], [3.49, 1.78, 45.05], [1.96, 4.01, 45.05], [1.24, 0.12, 43.67], [4.22, 2.35, 43.67], [1.26, 1.78, 43.69], [4.19, 4.01, 43.69], [3.48, 0.11, 42.34], [1.98, 2.34, 42.34], [3.49, 1.78, 42.34], [1.96, 4.01, 42.34], [1.24, 0.11, 40.98], [4.21, 2.34, 40.98], [1.26, 1.78, 40.98], [4.19, 4.01, 40.98], [3.48, 0.11, 39.62], [1.98, 2.34, 39.62], [3.49, 1.78, 39.62], [1.96, 4.01, 39.62], [1.24, 0.11, 38.26], [4.21, 2.34, 38.26], [1.26, 1.78, 38.26], [4.19, 4.01, 38.26], [3.48, 0.11, 36.9], [1.98, 2.34, 36.9], [3.49, 1.78, 36.9], [1.96, 4.01, 36.9], [1.24, 0.11, 35.56], [4.22, 2.34, 35.56], [1.26, 1.78, 35.55], [4.2, 4.01, 35.55], [3.47, 0.12, 34.22], [1.99, 2.35, 34.22], [3.5, 1.78, 34.19], [1.96, 4.01, 34.19], [1.23, 0.11, 32.81], [4.24, 2.34, 32.81], [1.27, 1.78, 32.84], [4.2, 4.01, 32.83], [3.33, 0.24, 31.69], [2.16, 2.46, 31.72], [3.49, 1.74, 31.51], [2.0, 3.97, 31.51], [1.09, 13.63, 46.2], [4.37, 15.86, 46.19], [1.24, 15.14, 46.38], [4.22, 17.37, 46.37], [3.46, 13.5, 45.08], [1.99, 15.73, 45.08], [3.49, 15.17, 45.05], [1.96, 17.4, 45.05], [1.24, 13.5, 43.67], [4.22, 15.73, 43.67], [1.26, 15.17, 43.69], [4.19, 17.4, 43.69], [3.48, 13.5, 42.34], [1.98, 15.73, 42.34], [3.49, 15.17, 42.34], [1.96, 17.4, 42.34], [1.24, 13.5, 40.98], [4.21, 15.73, 40.98], [1.26, 15.17, 40.98], [4.19, 17.4, 40.98], [3.48, 13.5, 39.62], [1.98, 15.73, 39.62], [3.49, 15.17, 39.62], [1.96, 17.4, 39.62], [1.24, 13.5, 38.26], [4.21, 15.73, 38.26], [1.26, 15.17, 38.26], [4.19, 17.4, 38.26], [3.48, 13.5, 36.9], [1.98, 15.73, 36.9], [3.49, 15.17, 36.9], [1.96, 17.4, 36.9], [1.24, 13.5, 35.56], [4.22, 15.73, 35.56], [1.26, 15.17, 35.55], [4.2, 17.4, 35.55], [3.46, 13.5, 34.23], [1.99, 15.74, 34.23], [3.5, 15.17, 34.2], [1.96, 17.4, 34.2], [1.22, 13.49, 32.81], [4.23, 15.72, 32.82], [1.26, 15.17, 32.84], [4.2, 17.39, 32.83], [3.31, 13.61, 31.71], [2.15, 15.85, 31.72], [3.47, 15.12, 31.52], [1.99, 17.36, 31.51], [1.09, 9.16, 46.2], [4.37, 11.39, 46.19], [1.24, 10.67, 46.38], [4.22, 12.9, 46.37], [3.46, 9.03, 45.08], [1.99, 11.27, 45.08], [3.49, 10.71, 45.05], [1.96, 12.94, 45.05], [1.24, 9.04, 43.67], [4.22, 11.27, 43.67], [1.26, 10.71, 43.69], [4.19, 12.94, 43.69], [3.48, 9.04, 42.34], [1.98, 11.27, 42.34], [3.49, 10.71, 42.34], [1.96, 12.94, 42.34], [1.24, 9.04, 40.98], [4.21, 11.27, 40.98], [1.26, 10.71, 40.98], [4.19, 12.94, 40.98], [3.48, 9.04, 39.62], [1.98, 11.27, 39.62], [3.49, 10.71, 39.62], [1.96, 12.94, 39.62], [1.24, 9.04, 38.26], [4.21, 11.27, 38.26], [1.26, 10.71, 38.26], [4.19, 12.94, 38.26], [3.48, 9.04, 36.9], [1.98, 11.27, 36.9], [3.49, 10.71, 36.9], [1.96, 12.94, 36.9], [1.24, 9.04, 35.56], [4.21, 11.27, 35.56], [1.25, 10.7, 35.56], [4.19, 12.94, 35.55], [3.46, 9.04, 34.23], [1.98, 11.27, 34.23], [3.49, 10.71, 34.21], [1.95, 12.94, 34.2], [1.21, 9.03, 32.82], [4.21, 11.26, 32.83], [1.24, 10.7, 32.85], [4.18, 12.93, 32.84], [3.3, 9.16, 31.73], [2.12, 11.4, 31.72], [3.45, 10.67, 31.54], [1.97, 12.9, 31.51]], "relaxed_positions_A": [[2.75, 17.74, 7.38], [1.07, 1.9, 8.3], [2.82, 3.88, 9.41], [0.57, 17.84, 11.3], [3.28, 1.98, 12.32], [0.59, 3.97, 13.34], [2.83, 0.0, 15.16], [1.05, 1.98, 16.19], [2.83, 3.97, 17.21], [0.59, 0.0, 19.03], [3.28, 1.98, 20.05], [0.59, 3.97, 21.08], [2.83, 0.0, 22.9], [1.05, 1.98, 23.92], [2.82, 3.97, 24.94], [0.54, 0.04, 26.73], [3.18, 1.97, 27.77], [0.4, 3.95, 28.82], [2.75, 5.84, 7.38], [1.07, 7.85, 8.3], [2.82, 9.83, 9.41], [0.57, 5.94, 11.3], [3.28, 7.93, 12.32], [0.59, 9.92, 13.34], [2.83, 5.95, 15.16], [1.05, 7.93, 16.19], [2.83, 9.92, 17.21], [0.59, 5.95, 19.03], [3.28, 7.93, 20.05], [0.59, 9.92, 21.08], [2.83, 5.95, 22.9], [1.05, 7.93, 23.92], [2.81, 9.92, 24.94], [0.61, 5.96, 26.86], [3.34, 7.98, 27.88], [0.69, 9.98, 28.7], [2.75, 11.79, 7.38], [1.07, 13.8, 8.3], [2.82, 15.78, 9.41], [0.57, 11.89, 11.3], [3.28, 13.88, 12.32], [0.59, 15.87, 13.34], [2.83, 11.9, 15.16], [1.05, 13.88, 16.19], [2.83, 15.87, 17.21], [0.59, 11.9, 19.03], [3.28, 13.88, 20.05], [0.59, 15.87, 21.08], [2.83, 11.9, 22.9], [1.05, 13.88, 23.92], [2.81, 15.87, 24.95], [0.57, 11.98, 26.76], [3.26, 13.93, 27.88], [0.41, 16.01, 28.81], [1.08, 4.7, 46.22], [4.36, 6.93, 46.21], [1.23, 6.21, 46.4], [4.21, 8.44, 46.39], [3.45, 4.57, 45.1], [1.99, 6.8, 45.1], [3.49, 6.24, 45.07], [1.95, 8.48, 45.07], [1.23, 4.58, 43.69], [4.21, 6.81, 43.69], [1.26, 6.25, 43.71], [4.18, 8.48, 43.71], [3.47, 4.57, 42.36], [1.97, 6.81, 42.36], [3.48, 6.24, 42.36], [1.95, 8.48, 42.36], [1.24, 4.57, 41.0], [4.21, 6.81, 41.0], [1.25, 6.24, 41.0], [4.19, 8.48, 41.0], [3.47, 4.57, 39.64], [1.97, 6.81, 39.64], [3.48, 6.24, 39.64], [1.95, 8.48, 39.64], [1.24, 4.57, 38.28], [4.21, 6.81, 38.28], [1.25, 6.24, 38.28], [4.19, 8.48, 38.28], [3.47, 4.57, 36.92], [1.97, 6.81, 36.92], [3.48, 6.24, 36.92], [1.95, 8.48, 36.92], [1.24, 4.57, 35.56], [4.21, 6.8, 35.56], [1.25, 6.24, 35.57], [4.19, 8.47, 35.57], [3.47, 4.57, 34.22], [1.98, 6.8, 34.22], [3.49, 6.25, 34.21], [1.95, 8.48, 34.21], [1.24, 4.57, 32.81], [4.22, 6.8, 32.81], [1.25, 6.24, 32.84], [4.18, 8.47, 32.84], [3.35, 4.69, 31.65], [2.12, 6.92, 31.69], [3.46, 6.21, 31.52], [1.96, 8.44, 31.52], [1.08, 0.24, 46.22], [4.36, 2.47, 46.21], [1.23, 1.75, 46.4], [4.21, 3.98, 46.39], [3.45, 0.11, 45.1], [1.99, 2.34, 45.1], [3.49, 1.78, 45.07], [1.95, 4.01, 45.07], [1.23, 0.11, 43.69], [4.21, 2.34, 43.69], [1.26, 1.78, 43.71], [4.18, 4.01, 43.71], [3.47, 0.11, 42.36], [1.97, 2.34, 42.36], [3.48, 1.78, 42.36], [1.95, 4.01, 42.36], [1.24, 0.11, 41.0], [4.21, 2.34, 41.0], [1.25, 1.78, 41.0], [4.19, 4.01, 41.0], [3.47, 0.11, 39.64], [1.97, 2.34, 39.64], [3.48, 1.78, 39.64], [1.95, 4.01, 39.64], [1.24, 0.11, 38.28], [4.21, 2.34, 38.28], [1.25, 1.78, 38.28], [4.19, 4.01, 38.28], [3.47, 0.11, 36.92], [1.97, 2.34, 36.92], [3.48, 1.78, 36.92], [1.95, 4.01, 36.92], [1.24, 0.11, 35.56], [4.21, 2.34, 35.56], [1.26, 1.78, 35.57], [4.19, 4.01, 35.57], [3.47, 0.11, 34.22], [1.98, 2.34, 34.22], [3.5, 1.78, 34.21], [1.96, 4.01, 34.21], [1.23, 0.1, 32.81], [4.24, 2.34, 32.81], [1.27, 1.78, 32.84], [4.2, 4.01, 32.84], [3.34, 0.23, 31.67], [2.15, 2.46, 31.7], [3.49, 1.74, 31.52], [2.0, 3.97, 31.53], [1.08, 13.63, 46.22], [4.36, 15.86, 46.21], [1.23, 15.14, 46.4], [4.21, 17.37, 46.39], [3.45, 13.5, 45.1], [1.99, 15.73, 45.1], [3.49, 15.17, 45.07], [1.95, 17.4, 45.07], [1.23, 13.5, 43.69], [4.21, 15.73, 43.69], [1.26, 15.17, 43.71], [4.18, 17.4, 43.71], [3.47, 13.5, 42.36], [1.97, 15.73, 42.36], [3.48, 15.17, 42.36], [1.95, 17.4, 42.36], [1.24, 13.5, 41.0], [4.21, 15.73, 41.0], [1.25, 15.17, 41.0], [4.19, 17.4, 41.0], [3.47, 13.5, 39.64], [1.97, 15.73, 39.64], [3.48, 15.17, 39.64], [1.95, 17.4, 39.64], [1.24, 13.5, 38.28], [4.21, 15.73, 38.28], [1.25, 15.17, 38.28], [4.19, 17.4, 38.28], [3.47, 13.5, 36.92], [1.97, 15.73, 36.92], [3.48, 15.17, 36.92], [1.95, 17.4, 36.92], [1.23, 13.5, 35.56], [4.21, 15.73, 35.56], [1.25, 15.17, 35.57], [4.19, 17.4, 35.57], [3.46, 13.5, 34.22], [1.97, 15.73, 34.22], [3.49, 15.17, 34.21], [1.96, 17.4, 34.21], [1.21, 13.49, 32.81], [4.22, 15.72, 32.81], [1.25, 15.17, 32.84], [4.2, 17.4, 32.84], [3.3, 13.6, 31.68], [2.12, 15.85, 31.68], [3.45, 15.12, 31.53], [1.99, 17.37, 31.52], [1.08, 9.16, 46.22], [4.36, 11.39, 46.21], [1.23, 10.67, 46.4], [4.21, 12.9, 46.39], [3.45, 9.03, 45.1], [1.99, 11.27, 45.1], [3.49, 10.71, 45.07], [1.95, 12.94, 45.07], [1.23, 9.04, 43.69], [4.21, 11.27, 43.69], [1.26, 10.71, 43.71], [4.18, 12.94, 43.71], [3.47, 9.04, 42.36], [1.97, 11.27, 42.36], [3.48, 10.71, 42.36], [1.95, 12.94, 42.36], [1.24, 9.04, 41.0], [4.21, 11.27, 41.0], [1.25, 10.71, 41.0], [4.19, 12.94, 41.0], [3.47, 9.04, 39.64], [1.97, 11.27, 39.64], [3.48, 10.71, 39.64], [1.95, 12.94, 39.64], [1.24, 9.04, 38.28], [4.21, 11.27, 38.28], [1.25, 10.71, 38.28], [4.19, 12.94, 38.28], [3.47, 9.04, 36.92], [1.97, 11.27, 36.92], [3.48, 10.71, 36.92], [1.95, 12.94, 36.92], [1.23, 9.04, 35.56], [4.2, 11.27, 35.57], [1.25, 10.71, 35.57], [4.19, 12.94, 35.57], [3.46, 9.04, 34.23], [1.96, 11.27, 34.23], [3.48, 10.71, 34.22], [1.94, 12.94, 34.21], [1.21, 9.03, 32.81], [4.2, 11.26, 32.82], [1.23, 10.7, 32.85], [4.17, 12.94, 32.84], [3.3, 9.16, 31.69], [2.09, 11.39, 31.69], [3.43, 10.67, 31.54], [1.96, 12.9, 31.52]], "largest_force_eV_per_A": 0.042}, "run_times": ["structure search with the learned potential PET-MAD and D3 (246 atoms): 522 s on 16 vCPUs (Intel Xeon).", "r²SCAN+rVV10 potentials and edges of a bulk crystal in our DFT code, 2 runs (3 to 4 atoms): 3 to 4 s each on 16 vCPUs (AMD EPYC).", "HSE06 band edges of a bulk crystal in our DFT code, 2 runs (3 to 4 atoms): 4 to 7 s each on 16 vCPUs (AMD EPYC).", "r²SCAN+rVV10 relaxation of a slab in our DFT code, 3 runs (54 to 246 atoms): 142 to 2,018 s each on 16 vCPUs (Intel Xeon).", "r²SCAN+rVV10 single point of a slab in our DFT code, 3 runs (54 to 246 atoms): 78 to 598 s each on 16 vCPUs (Intel Xeon)."]}